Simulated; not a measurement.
{"formula": "Cu3V4Se8", "space_group": "Cm", "property": "Bader charges", "method": {"name": "r²SCAN, with Bader's analysis of the density", "program": "our DFT code", "known_error": "In our tests on over 100 crystals, our DFT code's and VASP's mean charges of an element differed by 0.01 e in the median, and by about 0.3 e at most, in perchlorates, where our DFT code's match a calculation with all the electrons."}, "notes": ["A Bader charge is not an oxidation state: in a salt it's usually smaller, and in an alloy it also counts how the atoms share the space.", "Our own script averages the atoms' charges, and gives any maximum of the density on a bond between two like atoms of a non-metal or metalloid to those atoms.", "Electrons between the atoms, as in an electride, count as an atom's unless the density has a maximum there.", "The remaining notes are on the crystal's structure and ground state.", "Without a U, r²SCAN can turn an insulating sulfide or selenide with moments into a metal, as r²SCAN did GaV₄S₈ in our tests, though most such metals had no gap in HSE06 either.", "r²SCAN can give a metal moments that are too large, or that the real one lacks, and can choose the wrong order."], "structure": {"cell": {"a": 12.599, "b": 7.428, "c": 7.586, "beta": 123.94}, "sites": [["Cu", "2a", 0, 0, 0], ["Cu", "4b", 0.2464, 0.2352, 0.9895], ["V", "2a", 0.3761, 0, 0.58], ["V", "2a", 0.8311, 0, 0.565], ["V", "4b", 0.1085, 0.2745, 0.5653], ["Se", "2a", 0.0919, 0, 0.788], ["Se", "2a", 0.1275, 0, 0.3736], ["Se", "2a", 0.5983, 0, 0.3151], ["Se", "2a", 0.6113, 0, 0.8316], ["Se", "4b", 0.3549, 0.2468, 0.8085], ["Se", "4b", 0.3661, 0.2551, 0.3577]], "relaxed_in": "r²SCAN", "starting_structure": "a guess, made by putting other elements into another crystal's structure, and relaxing or resizing it with learned potentials"}, "values": {"mean_charges_e": {"Cu": 0.44, "V": 1.37, "Se": -0.85}, "mean_basin_volumes_Å3": {"Cu": 14.5, "V": 10.5, "Se": 26.1}}, "ground_state": {"method": "r²SCAN", "program": "our DFT code", "energy_above_hull_meV_per_atom": 72, "magnetic_order": "ferromagnetic"}, "run_times": {"this_property": ["Our DFT code, r²SCAN single point with Bader charges (15 atoms, 384 k-points, spin-polarised): 4.4 min on 16 vCPUs (Intel Xeon)."]}}